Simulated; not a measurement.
{"series": "Adsorption of ClF3 on the hydroxylated (100) faces of Si and Ge", "what_changes": "the share of Ge", "about": "These values are gathered from the members' own records, and the series may have further members that aren't given here. A pair of members is compared in the methods that have both. The methods disagree on it if two put it in opposite orders, each by more than any stated margin, and it's otherwise too close to tell if one is within that margin. Signs are counted likewise. A percentage is null where the mean size is within the margin. Agreement between methods doesn't show that they're right.", "quantities": [{"quantity": "adsorption energy, in eV", "methods_and_checks": ["Plane-wave PAW DFT, with one adsorbate in a periodic slab's cell. A learned potential proposed the poses, r²SCAN+rVV10 relaxed the best, and the other functionals took its lowest structure, which they relaxed again on metals and left as it was elsewhere, so another form may be lower in them. Each value is for the lowest structure found in which the adsorbate stays whole, counted from the clean slab and the free adsorbate, and is negative for binding. A member that reacted in every start, or in effect in its lowest structure, is missing. Reactions weren't searched for and no barrier was calculated, so a member with no remark on a lower product may be only metastable too. Members can also differ in their cell, as each one's coverage shows, and unlike surfaces in their slab's thickness and in how fully they're ended."], "members": [{"member": "Si(100)-(2×1), with one OH and one H on each dimer, and every OH on the same side of the row", "note": "0.8 per nm²; Cl partly bonded to the surface's O at 2.27 Å, hydrogen-bonded; counted from a metastable form of the clean slab; the search also met a lower product of a reaction, at -11.18 eV in r²SCAN+rVV10; its class is unchecked against measurements", "r²SCAN+rVV10": -0.73, "rev-vdW-DF2": -0.76, "RPBE-D3": -0.6, "HSE06-D3": -0.49, "ωB97M-V": -0.45}, {"member": "Si₀.₅Ge₀.₅(100), with OH on each dimer's Si and H on its Ge, on alternate sides of the row", "note": "0.8 per nm²; Cl bonded to the surface's H at 1.61 Å, hydrogen-bonded; the search also met a lower product of a reaction, at -11.49 eV in r²SCAN+rVV10; its class is unchecked against measurements", "r²SCAN+rVV10": -0.85, "rev-vdW-DF2": -0.97, "RPBE-D3": -0.85, "HSE06-D3": -0.49, "ωB97M-V": -0.02}, {"member": "Ge(100)-(2×1), with one OH and one H on each dimer, and every OH on the same side of the row", "note": "0.8 per nm²; Cl partly bonded to the surface's O at 2.17 Å, hydrogen-bonded; the search also met a lower product of a reaction, at -5.19 eV in r²SCAN+rVV10; its class is unchecked against measurements", "r²SCAN+rVV10": -0.92, "rev-vdW-DF2": -0.96, "RPBE-D3": -0.79, "HSE06-D3": -0.61, "ωB97M-V": -0.55}], "agreement": {"margin": 0.05, "all methods": {"on_each_member's_sign": {"agree": 2, "disagree": 0, "too_close_to_tell": 1}, "on_each_pair's_order": {"agree": 1, "disagree": 2}}, "rev-vdW-DF2 against r²SCAN+rVV10": {"on_each_member's_sign": {"agree": 3, "disagree": 0}, "on_each_pair's_order": {"agree": 2, "disagree": 0, "too_close_to_tell": 1}, "mean_difference": -0.0633, "mean_absolute_difference_as_percent_of_the_mean_size": 7.6, "mean_absolute_difference_in_changes_between_members_as_percent_of_their_mean_size": 47.4}, "RPBE-D3 against r²SCAN+rVV10": {"on_each_member's_sign": {"agree": 3, "disagree": 0}, "on_each_pair's_order": {"agree": 2, "disagree": 1}, "mean_difference": 0.0867, "mean_absolute_difference_as_percent_of_the_mean_size": 10.4, "mean_absolute_difference_in_changes_between_members_as_percent_of_their_mean_size": 68.4}, "HSE06-D3 against r²SCAN+rVV10": {"on_each_member's_sign": {"agree": 3, "disagree": 0}, "on_each_pair's_order": {"agree": 2, "disagree": 0, "too_close_to_tell": 1}, "mean_difference": 0.303, "mean_absolute_difference_as_percent_of_the_mean_size": 36.4, "mean_absolute_difference_in_changes_between_members_as_percent_of_their_mean_size": 63.2}, "ωB97M-V against r²SCAN+rVV10": {"on_each_member's_sign": {"agree": 2, "disagree": 0, "too_close_to_tell": 1}, "on_each_pair's_order": {"agree": 2, "disagree": 1}, "mean_difference": 0.493, "mean_absolute_difference_as_percent_of_the_mean_size": 59.2, "mean_absolute_difference_in_changes_between_members_as_percent_of_their_mean_size": 289.5}}}]}